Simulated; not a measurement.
{"formula": "BaLa4Si3O13", "space_group": "P6_3", "property": "effective masses", "method": {"name": "r²SCAN without spin–orbit coupling or phonons, as the bare bands' conductivity masses, averaged over each edge's carriers at 300 K", "program": "The DFT code and BoltzTraP2 26.3.1"}, "notes": ["A carrier's mass is the harmonic mean over directions.", "The distance to the next band is the least at one k-point, among the states within 0.1 eV of the edge.", "A density-of-states mass gives the effective density of states at 300 K, and can lie under the conductivity mass where a band isn't parabolic.", "Values are capped at 50 mₑ. A heavier mass is only rough, and the interpolation's noise can make it far too light.", "The remaining notes are on the crystal's structure and ground state.", "The gap in r²SCAN is typically 20 to 30% too narrow, by our tests."], "caution": "Some of these results are doubtful; see the notes after them.", "values": {"electron_mass_mₑ": "over 50", "electron_masses_by_direction_mₑ": {"in the ab plane": "over 50", "along c": "over 50"}, "electron_density_of_states_mass_mₑ": 24, "effective_density_of_conduction_states_at_300_K_per_cm3": 3e+21, "conduction_bottom_at": "Γ", "distance_to_the_next_conduction_band_eV": 0.0, "hole_mass_mₑ": 2.9, "hole_masses_by_direction_mₑ": {"in the ab plane": 22, "along c": 1.1}, "hole_density_of_states_mass_mₑ": 4.0, "effective_density_of_valence_states_at_300_K_per_cm3": 2e+20, "valence_top_at": "Γ", "distance_to_the_next_valence_band_eV": 0.15}, "structure": {"cell": {"a": 9.77, "c": 7.351}, "sites": [["Ba", "2b", "1/3", "2/3", 0.0004], ["La", "2b", "1/3", "2/3", 0.4985], ["La", "6c", 0.0113, 0.2422, 0.753], ["Si", "6c", 0.0267, 0.3941, 0.2489], ["O", "2a", 0, 0, 0.2411], ["O", "6c", 0.0771, 0.3275, 0.4265], ["O", "6c", 0.0962, 0.3453, 0.0733], ["O", "6c", 0.1129, 0.5858, 0.2716], ["O", "6c", 0.1639, 0.6884, 0.7281]], "relaxed_in": "r²SCAN", "starting_structure": "a guess, made by putting other elements into another crystal's structure, and relaxing or resizing it with learned potentials"}, "ground_state": {"method": "r²SCAN", "program": "dft", "energy_above_hull_meV_per_atom": 0, "magnetic_order": "none"}, "notes_on_the_results": {"notes": ["Electrons, whose edge lies at Γ: 220 mₑ in the ab plane and 63 along c, with a harmonic mean of 120. Their density-of-states mass, with all bands and valleys, is 24.2 mₑ. At the edge's own wavevector, the next band lies 0.04 eV higher. Among the states within 0.1 eV of the edge, that vertical distance falls to zero."], "on_the_method": {"known_error": "We have no test on bands as narrow as its electrons', whose masses depend strongly on the functional, and whose real carriers often hop as small polarons, while in our tests the holes' masses of nine semiconductors were 13% off HSE06's."}}, "run_times": {"this_property": ["r²SCAN single point with band energies, 5 runs (42 atoms, 3×3×3 k-mesh): from 23 s (bands at 20 k-points) to 2.9 min (bands at 320 k-points) on 16 vCPUs (AMD EPYC), summing to 8.5 min.", "BoltzTraP2, band interpolation and Boltzmann transport (42 atoms, 35 bands, 228 irreducible k-points): 7 s on 4 vCPUs (AMD EPYC).", "Together these used 2.3 vCPU-hours."]}}